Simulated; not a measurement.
{"series": "Adsorption of HfCl4 on bixbyite Y₂O₃(111)", "what_changes": "how the surface is ended", "about": "These values are gathered from the members' own records, and the series may have further members that aren't given here. A pair of members is compared in the methods that have both. The methods disagree on it if two put it in opposite orders, each by more than any stated margin, and it's otherwise too close to tell if one is within that margin. Signs are counted likewise. A percentage is null where the mean size is within the margin. Agreement between methods doesn't show that they're right.", "quantities": [{"quantity": "adsorption energy, in eV", "methods_and_checks": ["Plane-wave PAW DFT, with one adsorbate in a periodic slab's cell. A learned potential proposed the poses, r²SCAN+rVV10 relaxed the best, and the other functionals took its lowest structure, which they relaxed again on metals and left as it was elsewhere, so another form may be lower in them. Each value is for the lowest structure found in which the adsorbate stays whole, counted from the clean slab and the free adsorbate, and is negative for binding. A member that reacted in every start, or in effect in its lowest structure, is missing. Reactions weren't searched for and no barrier was calculated, so a member with no remark on a lower product may be only metastable too. Members can also differ in their cell, as each one's coverage shows, and unlike surfaces in their slab's thickness and in how fully they're ended."], "members": [{"member": "bare bixbyite Y₂O₃(111)", "note": "0.5 per nm²; Hf bonded to the surface's O at 1.88 Å; the search also met a lower product of a reaction, at -5.44 eV in r²SCAN+rVV10; its class is unchecked against measurements", "r²SCAN+rVV10": -3.87, "rev-vdW-DF2": -3.41, "RPBE-D3": -3.24, "HSE06-D3": -4.14, "ωB97M-V": -4.02}, {"member": "fluorinated bixbyite Y₂O₃(111), with 3.1 bridging F per nm²", "note": "0.5 per nm²; Hf bonded to the surface's O at 2.04 Å, with 1 Hf–Cl bond much stretched; its class is unchecked against measurements; its own record has a doubt", "r²SCAN+rVV10": -3.21, "rev-vdW-DF2": -2.62, "RPBE-D3": -2.17, "HSE06-D3": -3.42, "ωB97M-V": -3.37}, {"member": "fluorinated bixbyite Y₂O₃(111), with 9.3 F per nm²", "note": "0.5 per nm²; Hf bonded to the surface's O at 1.91 Å; its class is unchecked against measurements", "r²SCAN+rVV10": -2.73, "rev-vdW-DF2": -2.22, "RPBE-D3": -1.84, "HSE06-D3": -2.9, "ωB97M-V": -2.86}, {"member": "hydroxylated bixbyite Y₂O₃(111), with 3.1 bridging OH per nm²", "note": "0.5 per nm²; Hf bonded to the surface's O at 2.02 Å, hydrogen-bonded, with 3 Y–O bonds of the slab opened; the search also met a lower product of a reaction, at -5.45 eV in r²SCAN+rVV10; its class is unchecked against measurements", "r²SCAN+rVV10": -3.64, "rev-vdW-DF2": -3.09, "RPBE-D3": -2.79, "HSE06-D3": -3.94, "ωB97M-V": -3.76}], "agreement": {"margin": 0.05, "all methods": {"on_each_member's_sign": {"agree": 4, "disagree": 0}, "on_each_pair's_order": {"agree": 6, "disagree": 0}}, "rev-vdW-DF2 against r²SCAN+rVV10": {"on_each_member's_sign": {"agree": 4, "disagree": 0}, "on_each_pair's_order": {"agree": 6, "disagree": 0}, "mean_difference": 0.527, "mean_absolute_difference_as_percent_of_the_mean_size": 15.7, "mean_absolute_difference_in_changes_between_members_as_percent_of_their_mean_size": 11.2}, "RPBE-D3 against r²SCAN+rVV10": {"on_each_member's_sign": {"agree": 4, "disagree": 0}, "on_each_pair's_order": {"agree": 6, "disagree": 0}, "mean_difference": 0.853, "mean_absolute_difference_as_percent_of_the_mean_size": 25.4, "mean_absolute_difference_in_changes_between_members_as_percent_of_their_mean_size": 33.0}, "HSE06-D3 against r²SCAN+rVV10": {"on_each_member's_sign": {"agree": 4, "disagree": 0}, "on_each_pair's_order": {"agree": 6, "disagree": 0}, "mean_difference": -0.237, "mean_absolute_difference_as_percent_of_the_mean_size": 7.1, "mean_absolute_difference_in_changes_between_members_as_percent_of_their_mean_size": 11.7}, "ωB97M-V against r²SCAN+rVV10": {"on_each_member's_sign": {"agree": 4, "disagree": 0}, "on_each_pair's_order": {"agree": 6, "disagree": 0}, "mean_difference": -0.14, "mean_absolute_difference_as_percent_of_the_mean_size": 4.2, "mean_absolute_difference_in_changes_between_members_as_percent_of_their_mean_size": 3.6}}}]}